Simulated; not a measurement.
{"formula": "Ti10Si7", "space_group": "P-31m", "property": "orbital make-up of the electronic states", "method": {"name": "r²SCAN, with Löwdin's projections of the states", "program": "our DFT code", "known_error": "In our tests on 61 crystals, our DFT code and VASP agreed within 0.05 eV on a centre and 1 point on a share nine times in ten, but another choice of orbitals often changes a share by 10 to 60% of itself, and typically moves a centre by 0.1 eV, or by 0.3 for an early metal's d and 0.7 for a metal's p."}, "notes": ["Our DFT code projects the states on free atoms' orbitals, made orthogonal by Löwdin's method, and our own script averages over energy, so counts and shares are approximate.", "A shell's centre is the mean energy of the middle 80% of its filled states, over all its element's atoms, and its marks are the means around their 10% and 90% points. Its count includes its share of the bonds, so a formally empty shell has one too.", "Energies are from the Fermi level, and states are counted down to −17 eV. A shell may have gaps between its marks, so its centre is a mean and needn't be a level. Weight in a distant band can pull a mark far out, and the centre too.", "Densities of states are of both spins, and are converged to about 5%, except beside narrow peaks and in dips. Those at the Fermi level are averaged over about 0.1 eV, so beside a steep edge they take in its tail.", "The rest of the states lies in shells that aren't named, such as most elements' outer s, or in no orbital, as between the atoms. Most metals' empty p shells aren't projected on, so their neighbours' counts and shares take in part of that weight."], "caution": "The crystal's structure or ground state is in some doubt; see the notes after the results.", "values": {"filled_shells": {"Ti 3d": {"electrons_per_atom": 3.0, "centre_eV": -1.64, "lower_mark_eV": -4.9, "upper_mark_eV": -0.3}, "Si 3p": {"electrons_per_atom": 3.1, "centre_eV": -2.97, "lower_mark_eV": -5.5, "upper_mark_eV": -1.2}}, "states_at_the_fermi_level_per_eV_per_atom": 0.46, "mean_states_per_eV_per_atom_in_ranges_from_the_fermi_level": {"−1.5 to 0 eV": 0.78, "−0.3 to 0 eV": 0.68, "0 to 0.3 eV": 0.49, "0 to 1.5 eV": 0.6}, "shares_at_the_fermi_level_percent": {"Ti 3d": 88, "Si 3p": 6, "the rest": 6}, "states_at_the_fermi_level_per_eV_per_atom_of_its_element": {"Ti 3d": 0.69, "Si 3p": 0.069}}, "structure": {"cell": {"a": 7.553, "c": 5.218}, "sites": [["Ti", "2c", "1/3", "2/3", 0], ["Ti", "2d", "1/3", "2/3", 0.5], ["Ti", "6k", 0.2656, 0, 0.2624], ["Si", "1a", 0, 0, 0], ["Si", "6k", 0.3902, 0, 0.7559]], "relaxed_in": "r²SCAN", "starting_structure": "a guess, made by putting other elements into a known structure and scaling its cell"}, "ground_state": {"method": "r²SCAN", "program": "our DFT code", "energy_above_hull_meV_per_atom": 34, "magnetic_order": "antiferromagnetic"}, "notes_on_the_results": {"notes": ["Within 1.5 eV of the Fermi level the density of states, per eV and atom and averaged over about 0.1 eV, is highest (1.08) at −0.35 eV. It stays above half of that from −1.88 to −0.12 eV, which reaches beyond those 1.5 eV. Within 1.5 eV of the Fermi level it is lowest (0.45) at +0.05 eV.", "The remaining notes are on the crystal's structure and ground state.", "Only some starts reach its moments, and DFT often gives such a metal moments that the real one lacks, so this one's may not be real."]}, "run_times": {"this_property": ["Our DFT code, r²SCAN single point with density of states (34 atoms, 144 k-points, 700-point k-mesh for the density of states, spin-polarised): 92 s on 16 vCPUs (AMD EPYC)."]}}